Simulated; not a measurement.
{"material": "P-43m Cu₃TaS₄(110) on Pnna BiTaO₄(010)", "family": "junctions of semiconductors and insulators", "design": {"substrate": "BiTaO4", "film": "Cu3TaS4", "fit": 1}, "method": "One abrupt interface between two stoichiometric slabs in vacuum, at 0 K, with the film strained to the substrate. Indices are on the axes of each space group's standard setting. Each crystal was relaxed beforehand in r²SCAN+rVV10 in VASP. The learned potential PET-MAD ranked its faces and endings, and with D3 chose the arrangement, and but for magnetic metals and some other magnets set the film's thinning and inner displacements and each slab's far face, which DFT holds as they are. r²SCAN+rVV10 in our DFT code (PAW, 480 eV, dipole correction) relaxed up to 6 Å on each side of the interface, and the same atoms of each slab alone, for up to three pairs of endings. The values are those of the pair with the highest work of separation less the cost of its two cuts, which is the potential's less what the bare slabs gain in DFT. That pair's bare film is then compared, by its shape, with a table, made once beforehand, of the substrates that this library's calculations relaxed for the same cut of its face. Here the most like of them lies clearly above the lowest in a cell that tiles this one, of those with no more paired anions. So the film is also started from that lowest slab, strained to fit, and relaxed and run in the same way as the search's. It ends 0.16 J/m² lower, so the work of separation, the film's bare levels and the dipole are that film's. The field that carries the film's band edges to the interface in the joined cell is still fitted with the search's own film. Band edges are those of the unstrained bulk crystals in HSE06, plus any spin–orbit shift, lined up by the atoms' potentials in each slab's middle, and followed to the interface along any field there. The spin–orbit shifts of BiTaO₄ are HSE06's own, on that build. They're how far the whole zone's edges move, against the mean potential, when the coupling is turned on. The spin–orbit shifts of Cu₃TaS₄ are from r²SCAN in VASP.", "check_against_measurements": {"summary": "The valence offsets were compared with published measurements on 103 pairs, whatever face was measured, and the conduction offsets on 40, many of them derived from measured gaps. They were 0.91 and 0.93 eV off (root mean square). Half of the valence offsets were within 0.38 eV, but 19 missed by over 1 eV, and the worst by 3.9 eV. Sorted afterwards, those with a face that is said to be made neutral by a partly filled plane, or with a warning of a field, did no better than predicting no change, and those with a gap of over 6 eV were about 1.2 eV off. The work and the dipole are unchecked. About a fifth of the library was added after this comparison: most of its magnets, ordered alloys and semimetals, every crystal of over 24 atoms, and those with Pr, Nd or a noble gas.", "properties": {"valence offset": {"bar": "missed, with a mean error in a change of 0.92 eV, against a bar of 0.35 and 1.76 for predicting no change", "least_change_taken_as_resolved": "0.95 eV"}, "conduction offset": {"bar": "missed, with a mean error in a change of 0.70 eV, against a bar of 0.35 and 1.42 for predicting no change", "least_change_taken_as_resolved": "0.95 eV"}}}, "warnings": ["Nothing tests how far the two crystals would react in time, or whether this interface could be grown. Other faces, endings or oxygen contents can give very different values."], "caution": "Some of these results are doubtful; see the notes after them.", "substrate": {"formula": "BiTaO4", "space_group": "Pnna", "lattice_lengths_A": [5.634, 11.756, 4.963], "face": "(010)", "cells_in_the_ending": 1, "outer_planes_before_relaxing": "Bi, O₂ at 1.1 Å, O₂ at 2.3 Å, Ta₂ at 2.9 Å (the cut goes through a plane of Bi₂, and leaves it partly filled, with Bi)", "on_the_relaxed_bare_face": "each element's outermost atom lies at a depth of 0.0 Å for Bi, 0.4 Å for O and 2.2 Å for Ta", "hse06_gap_eV": 4.14, "r2scan_rvv10_gap_without_spin_orbit_coupling_eV": 3.47, "spin_orbit_coupling_included": true, "bare_ionisation_energy_eV": 5.97, "bare_electron_affinity_eV": 1.83}, "film": {"formula": "Cu3TaS4", "space_group": "P-43m", "lattice_lengths_A": [5.448, 5.448, 5.448], "face": "(110)", "cells_in_the_ending": 1, "outer_planes_before_relaxing": "CuS, CuTaS₂ at 1.9 Å (the cut goes through a plane of Cu₂S₂, and leaves it partly filled, with CuS)", "on_the_relaxed_bare_face": "each element's outermost atom lies at a depth of 0.0 Å for S, 1.7 Å for Ta and 1.8 Å for Cu", "note": "The lattice lengths are the unstrained crystal's, and the bare levels the strained film's.", "hse06_gap_eV": 2.85, "r2scan_rvv10_gap_without_spin_orbit_coupling_eV": 2.06, "spin_orbit_coupling_included": true, "bare_ionisation_energy_eV": 7.82, "bare_electron_affinity_eV": 4.98}, "fit": "2 cells of Cu₃TaS₄(110) on 3 of BiTaO₄(010), with [001] along [100], in 83.9 Å² and 224 atoms; the film is strained by +3.4% and −3.4% in the plane and +0.5% along its normal", "values": {"valence_offset_eV": 1.83, "conduction_offset_eV": 0.54, "work_of_separation_J_per_m2": 0.66, "shortest_distance_across_A": 1.85, "interface_dipole_eV": 3.69, "alignment": "staggered (type II), with the lower conduction edge in BiTaO₄ and the higher valence edge in Cu₃TaS₄"}, "standard_errors": {}, "definitions": {"valence_offset_eV": "The film's valence edge less the substrate's.", "conduction_offset_eV": "The film's conduction edge less the substrate's.", "work_of_separation_J_per_m2": "The energy to part the interface into two relaxed slabs, with the film still strained.", "shortest_distance_across_A": "The shortest distance between an atom of the substrate and one of the film.", "interface_dipole_eV": "How far joining raises the film's levels against the substrate's, from where a common vacuum level puts them."}, "search": ["the learned potential PET-MAD, with D3's dispersion, relaxed 32 placings, and has a work of separation of 0.89 J/m² for this one, against its own bare slabs", "BiTaO₄ ends, before relaxing and in one cell of its face, in Bi, O₂ at 1.1 Å, O₂ at 2.3 Å, Ta₂ at 2.9 Å (the cut goes through a plane of Bi₂, and leaves it partly filled, with Bi)", "Cu₃TaS₄ ends, before relaxing and in one cell of its face, in CuS, CuTaS₂ at 1.9 Å (the cut goes through a plane of Cu₂S₂, and leaves it partly filled, with CuS)"], "other_endings": [], "bonding": "shortest distance across 1.85 Å (Cu–O, the film's atom first); contacts within 1.17 times their covalent radii and 0.7 Å of both atoms' shortest: Cu–O 6.0 per nm² at 1.85–2.30 Å, Ta–Bi 1.2 per nm² at 3.47 Å", "structure": {"cell_A": [[0.0, 5.634, 0.0], [-14.889, 0.0, 0.0], [0.0, 0.0, 57.6]], "symbols": "Bi O O O O Ta Ta O O O O Bi Bi O O O O Ta Ta O O O O Bi Bi O O O O Ta Ta O O O O Bi Bi O O O O Ta Ta O O O O Bi Bi O O O O Ta Ta O O O O Bi Bi O O O O Ta Ta O O O O Bi Bi O O O O Ta Ta O O O O Bi Bi O O O O Ta Ta O O O O Bi Bi O O O O Ta Ta O O O O Bi Bi O O O O Ta Ta O O O O Bi Bi O O O O Ta Ta O O O O Bi Bi O O O O Ta Ta O O O O Bi Cu S Cu Ta S S S Cu Cu S Cu Ta S S S Cu Cu S Cu Ta S S S Cu Cu S Cu Ta S S S Cu Cu S Cu Ta S S S Cu Cu S Cu Ta S S S Cu Cu S Cu Ta S S S Cu Cu S Cu Ta S S S Cu Cu S Cu Ta S S S Cu Cu S Cu Ta S S S Cu", "substrate_atoms": 144, "positions_from_the_learned_potential_A": [[-6.35, 4.12, 7.29], [-9.62, 5.0, 8.01], [-5.57, 2.3, 7.87], [-7.48, 0.7, 9.12], [-7.35, 3.68, 9.1], [-6.22, 1.94, 9.67], [-8.79, 4.87, 9.76], [-9.95, 0.69, 10.43], [-4.91, 3.45, 10.39], [-7.91, 5.13, 11.54], [-7.05, 2.34, 11.44], [-6.32, 4.23, 12.64], [-8.57, 1.41, 12.64], [-7.01, 0.49, 13.78], [-7.88, 3.31, 13.78], [-5.0, 4.84, 14.93], [-9.89, 2.02, 14.93], [-8.69, 3.58, 15.57], [-6.2, 0.76, 15.57], [-7.41, 4.84, 16.22], [-7.48, 2.02, 16.22], [-5.4, 0.49, 17.37], [-9.49, 3.31, 17.37], [-6.08, 4.23, 18.51], [-8.8, 1.41, 18.51], [-9.49, 5.14, 19.66], [-5.4, 2.33, 19.66], [-7.48, 0.79, 20.81], [-7.41, 3.61, 20.81], [-6.2, 2.05, 21.45], [-8.69, 4.87, 21.45], [-9.89, 0.79, 22.1], [-5.0, 3.61, 22.1], [-7.88, 5.14, 23.25], [-7.01, 2.33, 23.25], [-6.32, 4.23, 24.39], [-8.57, 1.41, 24.39], [-6.99, 0.5, 25.48], [-7.9, 3.33, 25.57], [-4.85, 5.08, 26.54], [-10.07, 2.23, 26.76], [-8.66, 3.73, 27.32], [-6.08, 0.84, 27.23], [-7.42, 4.99, 27.9], [-7.55, 2.02, 27.83], [-5.39, 0.73, 29.02], [-9.18, 3.29, 29.22], [-8.36, 1.37, 29.72], [-1.39, 4.12, 7.29], [-4.66, 5.0, 8.01], [-0.61, 2.3, 7.87], [-2.52, 0.7, 9.12], [-2.39, 3.68, 9.1], [-1.25, 1.94, 9.67], [-3.83, 4.87, 9.76], [-4.99, 0.69, 10.43], [-14.83, 3.45, 10.39], [-2.94, 5.13, 11.54], [-2.09, 2.34, 11.44], [-1.36, 4.23, 12.64], [-3.6, 1.41, 12.64], [-2.04, 0.49, 13.78], [-2.92, 3.31, 13.78], [-0.04, 4.84, 14.93], [-4.93, 2.02, 14.93], [-3.72, 3.58, 15.57], [-1.24, 0.76, 15.57], [-2.45, 4.84, 16.22], [-2.52, 2.02, 16.22], [-0.44, 0.49, 17.37], [-4.52, 3.31, 17.37], [-1.12, 4.23, 18.51], [-3.84, 1.41, 18.51], [-4.52, 5.14, 19.66], [-0.44, 2.33, 19.66], [-2.52, 0.79, 20.81], [-2.45, 3.61, 20.81], [-1.24, 2.05, 21.45], [-3.72, 4.87, 21.45], [-4.93, 0.79, 22.1], [-0.04, 3.61, 22.1], [-2.92, 5.14, 23.25], [-2.04, 2.33, 23.25], [-1.36, 4.23, 24.39], [-3.6, 1.41, 24.39], [-2.02, 0.5, 25.53], [-2.87, 3.28, 25.55], [-14.79, 5.04, 26.66], [-5.05, 2.26, 26.55], [-3.73, 3.74, 27.31], [-1.19, 0.84, 27.28], [-2.34, 4.86, 27.93], [-2.64, 1.98, 27.94], [-0.4, 0.65, 29.1], [-4.56, 3.43, 28.98], [-3.75, 1.7, 29.83], [-11.31, 4.12, 7.29], [-14.59, 5.0, 8.01], [-10.54, 2.3, 7.87], [-12.44, 0.7, 9.12], [-12.31, 3.68, 9.1], [-11.18, 1.94, 9.67], [-13.75, 4.87, 9.76], [-0.02, 0.69, 10.43], [-9.87, 3.45, 10.39], [-12.87, 5.13, 11.54], [-12.02, 2.34, 11.44], [-11.29, 4.23, 12.64], [-13.53, 1.41, 12.64], [-11.97, 0.49, 13.78], [-12.85, 3.31, 13.78], [-9.96, 4.84, 14.93], [-14.85, 2.02, 14.93], [-13.65, 3.58, 15.57], [-11.17, 0.76, 15.57], [-12.37, 4.84, 16.22], [-12.44, 2.02, 16.22], [-10.36, 0.49, 17.37], [-14.45, 3.31, 17.37], [-11.05, 4.23, 18.51], [-13.77, 1.41, 18.51], [-14.45, 5.14, 19.66], [-10.36, 2.33, 19.66], [-12.44, 0.79, 20.81], [-12.37, 3.61, 20.81], [-11.17, 2.05, 21.45], [-13.65, 4.87, 21.45], [-14.85, 0.79, 22.1], [-9.96, 3.61, 22.1], [-12.85, 5.14, 23.25], [-11.97, 2.33, 23.25], [-11.29, 4.23, 24.39], [-13.53, 1.41, 24.39], [-11.98, 0.5, 25.57], [-12.8, 3.29, 25.6], [-9.91, 4.99, 26.64], [-0.06, 2.21, 26.69], [-13.63, 3.73, 27.34], [-11.13, 0.8, 27.34], [-12.3, 4.85, 27.99], [-12.57, 1.95, 28.13], [-10.15, 0.54, 29.05], [-14.5, 3.46, 29.12], [-13.71, 1.69, 29.95], [-1.09, 3.4, 49.82], [-2.86, 4.62, 50.31], [-3.21, 0.35, 48.45], [-3.28, 3.17, 48.53], [-1.37, 1.8, 48.3], [-5.08, 1.76, 48.48], [-3.36, 4.5, 46.64], [-5.18, 3.05, 46.56], [-1.5, 3.18, 46.45], [-7.03, 4.52, 46.43], [-7.01, 0.35, 44.57], [-7.01, 3.17, 44.57], [-5.16, 1.81, 44.57], [-1.42, 1.79, 44.57], [-7.0, 4.53, 42.7], [-1.42, 3.13, 42.63], [-5.14, 3.13, 42.63], [-3.28, 4.53, 42.57], [-3.29, 0.35, 40.7], [-3.29, 3.17, 40.69], [-1.44, 1.81, 40.69], [-5.14, 1.79, 40.7], [-3.28, 4.53, 38.82], [-5.15, 3.13, 38.76], [-1.42, 3.13, 38.76], [-7.0, 4.53, 38.69], [-7.01, 0.35, 36.83], [-7.01, 3.17, 36.82], [-5.16, 1.81, 36.82], [-1.42, 1.79, 36.83], [-7.0, 4.49, 34.93], [-1.42, 3.11, 34.92], [-5.14, 3.06, 34.81], [-3.28, 4.45, 34.8], [-3.11, 0.37, 33.11], [-3.13, 3.17, 32.88], [-1.31, 1.79, 33.04], [-4.98, 1.79, 32.86], [-2.82, 4.66, 31.16], [-1.15, 4.41, 29.83], [-8.53, 3.4, 49.82], [-10.3, 4.62, 50.31], [-10.66, 0.35, 48.45], [-10.73, 3.17, 48.53], [-8.82, 1.8, 48.3], [-12.53, 1.76, 48.48], [-10.81, 4.5, 46.64], [-12.62, 3.05, 46.56], [-8.95, 3.18, 46.45], [-14.47, 4.52, 46.43], [-14.46, 0.35, 44.57], [-14.46, 3.17, 44.57], [-12.6, 1.81, 44.57], [-8.86, 1.79, 44.57], [-14.45, 4.53, 42.7], [-8.87, 3.13, 42.63], [-12.59, 3.13, 42.63], [-10.72, 4.53, 42.57], [-10.74, 0.35, 40.7], [-10.73, 3.17, 40.69], [-8.88, 1.81, 40.69], [-12.59, 1.79, 40.7], [-10.72, 4.53, 38.82], [-12.59, 3.13, 38.76], [-8.86, 3.13, 38.76], [-14.45, 4.53, 38.69], [-14.46, 0.35, 36.83], [-14.46, 3.17, 36.82], [-12.6, 1.81, 36.82], [-8.86, 1.79, 36.83], [-14.45, 4.56, 34.99], [-8.86, 3.06, 34.74], [-12.47, 3.27, 35.05], [-10.64, 4.55, 34.74], [-10.94, 0.48, 33.06], [-10.99, 3.28, 32.82], [-9.12, 1.89, 32.71], [-12.72, 1.88, 33.27], [-12.02, 4.82, 31.41], [-10.48, 4.27, 30.12]], "relaxed_positions_A": [[-6.35, 4.12, 7.29], [-9.62, 5.0, 8.01], [-5.57, 2.3, 7.87], [-7.48, 0.7, 9.12], [-7.35, 3.68, 9.1], [-6.22, 1.94, 9.67], [-8.79, 4.87, 9.76], [-9.95, 0.69, 10.43], [-4.91, 3.45, 10.39], [-7.91, 5.13, 11.54], [-7.05, 2.34, 11.44], [-6.32, 4.23, 12.64], [-8.57, 1.41, 12.64], [-7.01, 0.49, 13.78], [-7.88, 3.31, 13.78], [-5.0, 4.84, 14.93], [-9.89, 2.02, 14.93], [-8.69, 3.58, 15.57], [-6.2, 0.76, 15.57], [-7.41, 4.84, 16.22], [-7.48, 2.02, 16.22], [-5.4, 0.49, 17.37], [-9.49, 3.31, 17.37], [-6.08, 4.23, 18.51], [-8.8, 1.41, 18.51], [-9.49, 5.14, 19.66], [-5.4, 2.33, 19.66], [-7.48, 0.79, 20.81], [-7.41, 3.61, 20.81], [-6.2, 2.05, 21.45], [-8.69, 4.87, 21.45], [-9.89, 0.79, 22.1], [-5.0, 3.61, 22.1], [-7.88, 5.14, 23.25], [-7.01, 2.33, 23.25], [-6.32, 4.23, 24.39], [-8.57, 1.41, 24.39], [-6.99, 0.5, 25.47], [-7.89, 3.32, 25.56], [-4.87, 5.05, 26.53], [-10.07, 2.22, 26.74], [-8.65, 3.71, 27.32], [-6.08, 0.83, 27.24], [-7.43, 4.98, 27.88], [-7.56, 2.0, 27.84], [-5.37, 0.72, 29.01], [-9.2, 3.28, 29.21], [-8.38, 1.36, 29.74], [-1.39, 4.12, 7.29], [-4.66, 5.0, 8.01], [-0.61, 2.3, 7.87], [-2.52, 0.7, 9.12], [-2.39, 3.68, 9.1], [-1.25, 1.94, 9.67], [-3.83, 4.87, 9.76], [-4.99, 0.69, 10.43], [-14.83, 3.45, 10.39], [-2.94, 5.13, 11.54], [-2.09, 2.34, 11.44], [-1.36, 4.23, 12.64], [-3.6, 1.41, 12.64], [-2.04, 0.49, 13.78], [-2.92, 3.31, 13.78], [-0.04, 4.84, 14.93], [-4.93, 2.02, 14.93], [-3.72, 3.58, 15.57], [-1.24, 0.76, 15.57], [-2.45, 4.84, 16.22], [-2.52, 2.02, 16.22], [-0.44, 0.49, 17.37], [-4.52, 3.31, 17.37], [-1.12, 4.23, 18.51], [-3.84, 1.41, 18.51], [-4.52, 5.14, 19.66], [-0.44, 2.33, 19.66], [-2.52, 0.79, 20.81], [-2.45, 3.61, 20.81], [-1.24, 2.05, 21.45], [-3.72, 4.87, 21.45], [-4.93, 0.79, 22.1], [-0.04, 3.61, 22.1], [-2.92, 5.14, 23.25], [-2.04, 2.33, 23.25], [-1.36, 4.23, 24.39], [-3.6, 1.41, 24.39], [-2.02, 0.49, 25.52], [-2.87, 3.28, 25.54], [-14.8, 5.02, 26.64], [-5.06, 2.24, 26.52], [-3.74, 3.71, 27.31], [-1.19, 0.82, 27.29], [-2.36, 4.85, 27.92], [-2.65, 1.96, 27.92], [-0.4, 0.66, 29.1], [-4.57, 3.41, 28.97], [-3.73, 1.69, 29.84], [-11.31, 4.12, 7.29], [-14.59, 5.0, 8.01], [-10.54, 2.3, 7.87], [-12.44, 0.7, 9.12], [-12.31, 3.68, 9.1], [-11.18, 1.94, 9.67], [-13.75, 4.87, 9.76], [-0.02, 0.69, 10.43], [-9.87, 3.45, 10.39], [-12.87, 5.13, 11.54], [-12.02, 2.34, 11.44], [-11.29, 4.23, 12.64], [-13.53, 1.41, 12.64], [-11.97, 0.49, 13.78], [-12.85, 3.31, 13.78], [-9.96, 4.84, 14.93], [-14.85, 2.02, 14.93], [-13.65, 3.58, 15.57], [-11.17, 0.76, 15.57], [-12.37, 4.84, 16.22], [-12.44, 2.02, 16.22], [-10.36, 0.49, 17.37], [-14.45, 3.31, 17.37], [-11.05, 4.23, 18.51], [-13.77, 1.41, 18.51], [-14.45, 5.14, 19.66], [-10.36, 2.33, 19.66], [-12.44, 0.79, 20.81], [-12.37, 3.61, 20.81], [-11.17, 2.05, 21.45], [-13.65, 4.87, 21.45], [-14.85, 0.79, 22.1], [-9.96, 3.61, 22.1], [-12.85, 5.14, 23.25], [-11.97, 2.33, 23.25], [-11.29, 4.23, 24.39], [-13.53, 1.41, 24.39], [-11.99, 0.5, 25.55], [-12.8, 3.28, 25.6], [-9.92, 4.97, 26.63], [-0.06, 2.2, 26.67], [-13.64, 3.71, 27.34], [-11.12, 0.79, 27.34], [-12.31, 4.85, 27.98], [-12.57, 1.95, 28.11], [-10.18, 0.55, 29.05], [-14.52, 3.46, 29.12], [-13.69, 1.69, 29.95], [-1.11, 3.41, 49.84], [-2.88, 4.63, 50.34], [-3.23, 0.36, 48.47], [-3.3, 3.18, 48.56], [-1.39, 1.81, 48.33], [-5.1, 1.77, 48.51], [-3.38, 4.51, 46.67], [-5.19, 3.06, 46.58], [-1.52, 3.19, 46.48], [-7.04, 4.54, 46.46], [-7.03, 0.36, 44.6], [-7.03, 3.19, 44.59], [-5.18, 1.82, 44.59], [-1.44, 1.8, 44.6], [-7.02, 4.54, 42.72], [-1.44, 3.14, 42.66], [-5.16, 3.14, 42.66], [-3.3, 4.54, 42.59], [-3.31, 0.36, 40.72], [-3.31, 3.19, 40.72], [-1.45, 1.82, 40.72], [-5.16, 1.8, 40.72], [-3.3, 4.54, 38.85], [-5.16, 3.14, 38.79], [-1.44, 3.14, 38.79], [-7.02, 4.54, 38.72], [-7.03, 0.36, 36.85], [-7.03, 3.19, 36.85], [-5.18, 1.82, 36.85], [-1.44, 1.8, 36.85], [-7.02, 4.5, 34.95], [-1.44, 3.14, 34.96], [-5.15, 3.09, 34.83], [-3.29, 4.48, 34.83], [-3.14, 0.37, 33.11], [-3.14, 3.17, 32.92], [-1.33, 1.78, 33.12], [-5.0, 1.8, 32.88], [-2.83, 4.64, 31.18], [-1.17, 4.4, 29.84], [-8.55, 3.41, 49.84], [-10.32, 4.63, 50.34], [-10.67, 0.36, 48.47], [-10.74, 3.18, 48.56], [-8.84, 1.81, 48.33], [-12.54, 1.77, 48.51], [-10.82, 4.51, 46.67], [-12.64, 3.06, 46.58], [-8.96, 3.19, 46.48], [-14.49, 4.54, 46.46], [-14.48, 0.36, 44.6], [-14.47, 3.19, 44.59], [-12.62, 1.82, 44.59], [-8.88, 1.8, 44.6], [-14.46, 4.54, 42.72], [-8.88, 3.14, 42.66], [-12.6, 3.14, 42.66], [-10.74, 4.54, 42.59], [-10.75, 0.36, 40.72], [-10.75, 3.19, 40.72], [-8.9, 1.82, 40.72], [-12.6, 1.8, 40.72], [-10.74, 4.54, 38.85], [-12.61, 3.14, 38.79], [-8.88, 3.14, 38.79], [-14.46, 4.54, 38.72], [-14.48, 0.36, 36.85], [-14.47, 3.19, 36.85], [-12.62, 1.82, 36.85], [-8.88, 1.8, 36.85], [-14.46, 4.58, 35.01], [-8.9, 3.11, 34.74], [-12.51, 3.26, 35.05], [-10.68, 4.57, 34.75], [-10.95, 0.51, 33.03], [-11.02, 3.31, 32.82], [-9.13, 1.92, 32.7], [-12.74, 1.88, 33.27], [-12.04, 4.84, 31.38], [-10.52, 4.22, 30.09]], "largest_force_eV_per_A": 0.039}, "notes_on_the_results": {"warnings": ["BiTaO₄'s bare levels, and so the dipole, are those of its partly filled plane, and may be far from a real surface's. So may the line-up, where the crystals hardly bond.", "Alone, the slab of Cu₃TaS₄ has states deep in its gap, as a face that isn't fully reconstructed does. Its bare levels, the dipole and the work may therefore be far from a real surface's, and so may the line-up where the crystals hardly bond.", "The joined cell has rearranged, moving an atom of Cu in Cu₃TaS₄ by 2.2 Å, and another search could end elsewhere.", "The crystals have begun to react or mix, and the values include that. These atoms have lost at least half of their shortest bonds to their own crystal, and are bonded to the other: 2 Cu of Cu₃TaS₄ (from S to O).", "Alone, the slab of Cu₃TaS₄ has rearranged, moving an atom of Cu by 3.8 Å. Its bare levels are that slab's, and the work is measured against it.", "The joined cell is the search's own, and wasn't started again from the lower bare film, so it may not be the lowest. A lower one would have a higher work, and could have another line-up and dipole.", "The comparison with measurements had each search's own bare slabs and joined cell, so it doesn't test a work that is found this way.", "The comparison with measurements had no search of the whole zone, and took every spin–orbit shift from r²SCAN, so it doesn't test how the edges of BiTaO₄ are found here."]}, "run_times": ["structure search with the learned potential PET-MAD and D3 (224 atoms): 607 s on 16 vCPUs (AMD EPYC).", "r²SCAN+rVV10 potentials and edges of a bulk crystal in our DFT code, 2 runs (8 to 24 atoms): 6 to 9 s each on 16 vCPUs (AMD EPYC).", "HSE06 band edges of a bulk crystal in our DFT code (24 atoms): 16 s on 60 vCPUs (AMD EPYC).", "HSE06 band edges of a bulk crystal in our DFT code (8 atoms): 15 s on 16 vCPUs (AMD EPYC).", "r²SCAN+rVV10 relaxation of a slab in our DFT code, 3 runs (80 to 224 atoms): 105 to 3,591 s each on 16 vCPUs (AMD EPYC, Intel Xeon).", "r²SCAN+rVV10 single point of a slab in our DFT code, 3 runs (80 to 224 atoms): 80 to 358 s each on 16 vCPUs (AMD EPYC, Intel Xeon).", "r²SCAN+rVV10 relaxation of the film that starts from the table's slab in our DFT code (80 atoms): 93 s on 16 vCPUs (Intel Xeon).", "r²SCAN+rVV10 single point of the film that starts from the table's slab in our DFT code (80 atoms): 155 s on 16 vCPUs (Intel Xeon).", "HSE06 band edges of BiTaO₄, at listed points and over the zone, in our DFT code (24 atoms): 24 s on 16 vCPUs (AMD EPYC).", "HSE06 band edges of BiTaO₄ over the zone, without and with spin–orbit coupling, each started from r²SCAN, in our DFT code (24 atoms): 418 s on 16 vCPUs (Intel Xeon).", "HSE06 band edges of Cu₃TaS₄, at listed points and over the zone, in our DFT code (8 atoms): 20 s on 16 vCPUs (AMD EPYC)."]}